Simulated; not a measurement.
{"material": "P-42₁c Pd₄Se(110) on R-3m RbLaS₂(0001)", "family": "metals on semiconductors and insulators", "design": {"substrate": "RbLaS2", "film": "Pd4Se", "fit": 1}, "method": "One abrupt interface between two stoichiometric slabs in vacuum, at 0 K, with the film strained to the substrate. Indices are on the axes of each space group's standard setting. Each crystal was relaxed beforehand in r²SCAN+rVV10 in VASP. The learned potential PET-MAD ranked its faces and endings, and with D3 chose the arrangement, and but for magnetic metals and some other magnets set the film's thinning and inner displacements and each slab's far face, which DFT holds as they are. r²SCAN+rVV10 in our DFT code (PAW, 480 eV, dipole correction) relaxed up to 6 Å on each side of the interface, and the same atoms of each slab alone, for up to three pairs of endings. The values are those of the pair with the highest work of separation less the cost of its two cuts, which is the potential's less what the bare slabs gain in DFT. Band edges are those of the unstrained bulk crystals in HSE06, plus any spin–orbit shift from r²SCAN in VASP, lined up by the atoms' potentials in each slab's middle, and followed to the interface along any field there.", "check_against_measurements": {"summary": "The barriers were compared with published measurements on 249 pairs, whatever face was measured and with a pair's two barriers related by its measured gap, and were 0.45 eV off for electrons and 0.53 for holes (root mean square), with the largest misses on wide gaps. Their differences between two substrates under one metal beat predicting none, though for electrons only narrowly without the gaps of over 5 eV, but those between two metals on one substrate didn't: they were 0.44 eV off against 0.38, though 70% of those measured at 0.2 eV or more had the right sign. The works were compared with those of 62 pairs, mostly from liquid drops on ceramics or glass and then raised by 28% (the median by which the solid metals' calculated surface energies exceed their liquids' measured surface tensions), and were 0.76 J/m² too high on average, most of all on nitrides, SiC and diamond, and their differences were worse than predicting none (1.04 against 0.54 J/m²). The dipole is unchecked. Where two metals' barriers were calculated to differ by 0.65 eV or more, the measured difference was typically a third of that, so a ranking of metals is the calculation's, and may not hold in real contacts. The 25 electron barriers that were calculated at 0.6 eV or less, with 1.5 eV or more for holes, were 0.5 eV too low on average. About a fifth of the library was added after this comparison: most of its magnets, ordered alloys and semimetals, every crystal of over 24 atoms, and those with Pr, Nd or a noble gas. Eleven electron barriers with those metals, seven of them Cr's, were then 0.77 eV off, or 0.43 without Cr on BN, which was 2.2 eV too low. Three more were stopped unfinished.", "properties": {"electron barrier": {"bar": "missed, with an error in a change of substrate of 0.63 eV, against a bar of 0.40 and 1.31 for predicting no change", "least_change_taken_as_resolved": "0.65 eV"}, "hole barrier": {"bar": "missed, with an error in a change of substrate of 0.80 eV, against a bar of 0.40 and 1.71 for predicting no change", "least_change_taken_as_resolved": "0.8 eV"}}, "failed": {"a barrier's change between two metals on one substrate": "an error of 0.44 eV, against a bar of 0.40 and 0.38 for predicting no change", "work of separation": "an error in a change of 1.04 J/m², against a bar of 0.45 and 0.54 for predicting no change"}}, "known_limit": "Against measurements of liquid metals on crystals with a gap, this method's works of separation did worse than predicting no change. They are those of ideal, clean faces, and can be many times the measured ones, above all on diamond, SiC and nitrides. Our DFT code often warns that a k-mesh, which is shifted off Γ, lacks the crystal's symmetry. For 107 bulk crystals with that warning, the HSE06 gaps were within 0.1 eV of VASP's. Its effect on the slabs is untested.", "warnings": ["Nothing tests how far the two crystals would react in time, or whether this interface could be grown. Other faces, endings or oxygen contents can give very different values."], "caution": "Some of these results are doubtful; see the notes after them.", "substrate": {"formula": "RbLaS2", "space_group": "R-3m", "lattice_lengths_A": [4.295, 4.295, 22.82], "face": "(0001)", "cells_in_the_ending": 2, "outer_planes_before_relaxing": "Rb, S₂ at 2.3 Å", "on_the_relaxed_bare_face": "each element's outermost atom lies at a depth of 0.0 Å for Rb, 1.9 Å for S and 3.4 Å for La", "hse06_gap_eV": 3.43, "r2scan_rvv10_gap_without_spin_orbit_coupling_eV": 2.92, "spin_orbit_coupling_included": true, "bare_ionisation_energy_eV": 2.78, "bare_electron_affinity_eV": -0.64}, "film": {"formula": "Pd4Se", "space_group": "P-42_1c", "lattice_lengths_A": [5.255, 5.255, 5.677], "face": "(110)", "cells_in_the_ending": 1, "outer_planes_before_relaxing": "Pd₂, Pd₂ at 0.8 Å, Pd₂ at 1.7 Å, Se₂ at 2.2 Å", "on_the_relaxed_bare_face": "each element's outermost atom lies at a depth of 0.0 Å for Pd and 1.9 Å for Se", "note": "The lattice lengths are the unstrained crystal's, and the bare levels the strained film's.", "bare_work_function_eV": 4.66}, "fit": "3 cells of Pd₄Se(110) on 8 of RbLaS₂(0001), with [1-10] along [1-100], in 127.8 Å² and 216 atoms; the film is strained by +0.9% and +0.1% in the plane and −0.4% along its normal", "values": {"electron_barrier_eV": 1.3, "hole_barrier_eV": 2.13, "work_of_separation_J_per_m2": 0.99, "shortest_distance_across_A": 2.38, "interface_dipole_eV": 4.0}, "standard_errors": {}, "definitions": {"electron_barrier_eV": "The substrate's conduction edge less the Fermi level.", "hole_barrier_eV": "The Fermi level less the substrate's valence edge.", "work_of_separation_J_per_m2": "The energy to part the interface into two relaxed slabs, with the film still strained.", "shortest_distance_across_A": "The shortest distance between an atom of the substrate and one of the film.", "interface_dipole_eV": "How far joining raises the film's levels against the substrate's, from where a common vacuum level puts them."}, "search": ["the learned potential PET-MAD, with D3's dispersion, relaxed 30 placings of 3 pairs of endings, and has a work of separation of 1.05 J/m² for this one", "RbLaS₂(0001) is made neutral by a partly filled outer plane, and ends, before relaxing and in 2 cells of its face, in Rb, S₂ at 2.3 Å", "Pd₄Se ends, before relaxing and in one cell of its face, in Pd₂, Pd₂ at 0.8 Å, Pd₂ at 1.7 Å, Se₂ at 2.2 Å"], "other_endings": ["in the same DFT with Pd₄Se ending in Pd₂, Pd₂ at 1.0 Å, Se₂ at 1.5 Å, Pd₂ at 2.0 Å, which ranks 0.54 J/m² behind: electron barrier 3.07 eV, hole barrier 0.36 eV, dipole +2.35 eV and work of separation 0.37 J/m², with a bare work function of 4.78 eV for Pd₄Se and Pd–Rb nearest across (its joined cell's furthest atom, of Se, moved 1.10 Å; less sure, for a slab that may have changed form)", "in the same DFT with Pd₄Se ending in Pd₂, Se₂ at 0.5 Å, Pd₂ at 1.0 Å, Pd₂ at 2.0 Å, which ranks 0.62 J/m² behind: electron barrier 3.07 eV, hole barrier 0.35 eV, dipole +2.55 eV and work of separation 0.36 J/m², with a bare work function of 4.98 eV for Pd₄Se and Se–Rb nearest across (its joined cell's furthest atom, of Rb, moved 0.40 Å)"], "bonding": "shortest distance across 2.38 Å (Pd–S, the film's atom first); contacts within 1.17 times their covalent radii and 0.7 Å of both atoms' shortest: Pd–S 6.3 per nm² at 2.38–2.79 Å, Pd–Rb 11.7 per nm² at 2.93–3.62 Å, Se–Rb 3.9 per nm² at 3.30–3.64 Å", "structure": {"cell_A": [[-6.443, -3.72, 0.0], [8.591, -14.879, 0.0], [0.0, 0.0, 50.4]], "symbols": "Rb S S La La S S Rb Rb S S La La S S Rb Rb S S La La S S Rb Rb S S La La S S Rb Rb S S La La S S Rb Rb S S La La S S Rb Rb S S La La S S Rb Rb S S La La S S Rb Rb S S La La S S Rb Rb S S La La S S Rb Rb S S La La S S Rb Rb S S La La S S Rb Pd Pd Se Se Pd Pd Pd Pd Pd Pd Pd Pd Se Se Pd Pd Pd Pd Pd Pd Pd Pd Se Se Pd Pd Pd Pd Pd Pd Pd Pd Se Se Pd Pd Pd Pd Pd Pd Pd Pd Se Se Pd Pd Pd Pd Pd Pd Pd Pd Se Se Pd Pd Pd Pd Pd Pd Pd Pd Se Se Pd Pd Pd Pd Pd Pd Pd Pd Se Se Pd Pd Pd Pd Pd Pd Pd Pd Se Se Pd Pd Pd Pd Pd Pd Pd Pd Se Se Pd Pd Pd Pd Pd Pd Pd Pd Se Se Pd Pd Pd Pd Pd Pd Pd Pd Se Se Pd Pd Pd Pd Pd Pd", "substrate_atoms": 96, "positions_from_the_learned_potential_A": [[2.11, -11.18, 7.07], [0.02, -12.39, 9.08], [4.26, -12.42, 9.02], [4.31, -9.91, 10.53], [2.12, -13.65, 10.61], [2.17, -11.14, 12.1], [4.27, -7.45, 12.1], [4.3, -12.4, 14.34], [-0.0, -12.4, 14.34], [2.15, -13.64, 16.61], [4.3, -9.92, 16.61], [-2.15, -11.16, 18.14], [2.15, -11.16, 18.14], [2.15, -8.68, 19.67], [0.0, -12.4, 19.67], [4.3, -9.92, 21.94], [2.15, -13.64, 21.94], [2.23, -11.09, 24.17], [4.23, -7.45, 24.15], [0.02, -12.39, 25.58], [4.35, -12.35, 25.7], [4.51, -9.81, 27.33], [-0.07, -10.05, 27.13], [2.19, -11.16, 28.9], [-0.04, -7.46, 7.07], [-2.13, -8.67, 9.08], [2.11, -8.7, 9.02], [2.16, -6.19, 10.53], [-0.02, -9.93, 10.61], [0.02, -7.42, 12.1], [2.12, -3.73, 12.1], [2.15, -8.68, 14.34], [-2.15, -8.68, 14.34], [-0.0, -9.92, 16.61], [2.15, -6.2, 16.61], [-4.3, -7.44, 18.14], [-0.0, -7.44, 18.14], [0.0, -4.96, 19.67], [-2.15, -8.68, 19.67], [2.15, -6.2, 21.94], [-0.0, -9.92, 21.94], [0.01, -7.44, 24.27], [2.08, -3.75, 24.21], [-2.2, -8.72, 25.74], [2.18, -8.68, 25.77], [2.2, -6.23, 27.29], [-2.32, -6.31, 27.28], [-0.03, -7.54, 28.93], [-2.18, -3.74, 7.07], [-4.28, -4.95, 9.08], [-0.04, -4.98, 9.02], [0.01, -2.47, 10.53], [-2.17, -6.21, 10.61], [-2.13, -3.7, 12.1], [8.56, -14.89, 12.1], [-0.0, -4.96, 14.34], [-4.3, -4.96, 14.34], [-2.15, -6.2, 16.61], [-0.0, -2.48, 16.61], [-6.44, -3.72, 18.14], [-2.15, -3.72, 18.14], [-2.15, -1.24, 19.67], [-4.3, -4.96, 19.67], [-0.0, -2.48, 21.94], [-2.15, -6.2, 21.94], [-2.15, -3.7, 24.32], [-0.07, -0.04, 24.21], [-4.36, -4.99, 25.77], [-0.01, -4.99, 25.8], [0.04, -2.53, 27.3], [4.15, -17.36, 27.18], [-2.27, -3.71, 28.97], [4.26, -14.9, 7.07], [2.17, -16.11, 9.08], [6.41, -16.14, 9.02], [6.45, -13.63, 10.53], [4.27, -17.37, 10.61], [4.32, -14.86, 12.1], [6.41, -11.17, 12.1], [-2.15, -1.24, 14.34], [2.15, -16.12, 14.34], [-4.3, -2.48, 16.61], [6.44, -13.64, 16.61], [-0.0, -14.88, 18.14], [4.3, -14.88, 18.14], [4.3, -12.4, 19.67], [2.15, -16.12, 19.67], [6.44, -13.64, 21.94], [-4.3, -2.48, 21.94], [4.39, -14.86, 24.23], [6.43, -11.17, 24.08], [2.13, -16.09, 25.64], [6.46, -16.09, 25.84], [6.5, -13.49, 27.37], [2.14, -13.59, 26.95], [4.01, -14.86, 29.0], [2.2, -10.37, 43.33], [2.9, -13.26, 43.33], [2.48, -7.91, 43.2], [0.64, -12.28, 43.2], [4.73, -8.84, 42.55], [0.32, -14.69, 42.55], [4.0, -11.44, 41.58], [0.07, -10.4, 41.58], [1.5, -12.78, 40.88], [2.48, -8.91, 40.88], [-1.09, -12.22, 39.84], [6.16, -11.35, 39.84], [-0.78, -9.73, 39.39], [3.85, -10.37, 39.39], [1.47, -10.72, 38.88], [3.58, -12.82, 38.89], [0.64, -13.25, 37.92], [3.32, -8.4, 37.92], [4.75, -10.89, 37.15], [-0.79, -10.77, 37.16], [2.14, -10.34, 36.2], [2.91, -13.19, 36.2], [2.43, -7.89, 35.69], [0.65, -12.23, 35.69], [4.71, -8.85, 35.18], [0.35, -14.68, 35.18], [4.06, -11.36, 34.12], [0.03, -10.4, 34.13], [1.77, -12.98, 33.59], [2.56, -9.14, 33.6], [-0.91, -12.68, 32.63], [6.5, -11.73, 32.56], [-0.65, -10.62, 31.14], [4.98, -10.79, 30.84], [1.67, -10.99, 31.86], [3.81, -12.79, 31.6], [0.8, -13.47, 30.6], [3.33, -8.97, 30.89], [5.76, -11.58, 28.63], [-1.28, -11.75, 29.04], [5.06, -15.33, 43.33], [-2.82, -3.34, 43.33], [5.35, -12.87, 43.2], [3.5, -17.24, 43.2], [7.59, -13.8, 42.55], [-5.4, -4.77, 42.55], [-1.72, -1.52, 41.58], [2.93, -15.36, 41.58], [-4.23, -2.86, 40.88], [5.35, -13.87, 40.88], [1.77, -17.18, 39.84], [0.43, -1.43, 39.84], [2.08, -14.69, 39.39], [6.71, -15.33, 39.39], [4.34, -15.68, 38.88], [-2.15, -2.9, 38.89], [-5.09, -3.33, 37.92], [6.19, -13.36, 37.92], [-0.98, -0.97, 37.15], [2.08, -15.73, 37.16], [5.01, -15.3, 36.2], [-2.81, -3.27, 36.2], [5.3, -12.85, 35.69], [3.51, -17.19, 35.69], [7.57, -13.81, 35.18], [-5.38, -4.76, 35.18], [-1.71, -1.45, 34.12], [2.92, -15.41, 34.17], [-4.15, -2.94, 33.56], [5.34, -13.99, 33.59], [1.76, -17.67, 32.58], [0.65, -1.74, 32.48], [2.44, -14.86, 31.86], [-1.35, -0.85, 31.22], [4.82, -15.8, 31.77], [-2.07, -3.2, 31.87], [-4.82, -3.32, 30.84], [6.58, -13.48, 30.36], [0.36, -1.6, 29.48], [2.12, -17.67, 28.51], [-0.67, -5.41, 43.33], [0.04, -8.3, 43.33], [-0.38, -2.95, 43.2], [-2.23, -7.32, 43.2], [1.86, -3.88, 42.55], [-2.54, -9.73, 42.55], [1.14, -6.48, 41.58], [-2.8, -5.44, 41.58], [-1.37, -7.82, 40.88], [-0.38, -3.95, 40.88], [-3.95, -7.26, 39.84], [3.29, -6.39, 39.84], [-3.64, -4.77, 39.39], [0.98, -5.41, 39.39], [-1.39, -5.76, 38.88], [0.71, -7.86, 38.89], [-2.22, -8.29, 37.92], [0.46, -3.45, 37.92], [1.89, -5.93, 37.15], [-3.65, -5.81, 37.16], [-0.72, -5.38, 36.2], [0.05, -8.23, 36.2], [-0.43, -2.93, 35.69], [-2.22, -7.27, 35.69], [1.84, -3.89, 35.18], [-2.51, -9.72, 35.18], [1.18, -6.45, 34.07], [-2.84, -5.39, 34.09], [-1.21, -7.93, 33.62], [-0.31, -4.15, 33.6], [-3.86, -7.69, 32.61], [3.69, -6.81, 32.57], [-3.47, -5.37, 31.62], [1.47, -6.03, 31.61], [-1.08, -5.97, 31.73], [0.75, -8.39, 31.81], [-1.9, -8.5, 30.98], [0.53, -3.93, 30.78], [2.9, -6.41, 29.61], [-3.56, -6.76, 29.59]], "relaxed_positions_A": [[2.11, -11.18, 7.07], [0.02, -12.39, 9.08], [4.26, -12.42, 9.02], [4.31, -9.91, 10.53], [2.12, -13.65, 10.61], [2.17, -11.14, 12.1], [4.27, -7.45, 12.1], [4.3, -12.4, 14.34], [0.0, -12.4, 14.34], [2.15, -13.64, 16.61], [4.3, -9.92, 16.61], [-2.15, -11.16, 18.14], [2.15, -11.16, 18.14], [2.15, -8.68, 19.67], [0.0, -12.4, 19.67], [4.3, -9.92, 21.94], [2.15, -13.64, 21.94], [2.22, -11.07, 24.17], [4.24, -7.42, 24.16], [0.02, -12.38, 25.59], [4.35, -12.35, 25.65], [4.44, -9.76, 27.31], [-0.05, -10.01, 27.12], [2.15, -11.19, 28.94], [-0.04, -7.46, 7.07], [-2.13, -8.67, 9.08], [2.11, -8.7, 9.02], [2.16, -6.19, 10.53], [-0.02, -9.93, 10.61], [0.02, -7.42, 12.1], [2.12, -3.73, 12.1], [2.15, -8.68, 14.34], [-2.15, -8.68, 14.34], [0.0, -9.92, 16.61], [2.15, -6.2, 16.61], [-4.3, -7.44, 18.14], [0.0, -7.44, 18.14], [0.0, -4.96, 19.67], [-2.15, -8.68, 19.67], [2.15, -6.2, 21.94], [0.0, -9.92, 21.94], [0.01, -7.42, 24.29], [2.08, -3.74, 24.24], [-2.2, -8.7, 25.76], [2.18, -8.65, 25.76], [2.23, -6.23, 27.38], [-2.33, -6.27, 27.3], [-0.09, -7.51, 28.99], [-2.18, -3.74, 7.07], [-4.28, -4.95, 9.08], [-0.04, -4.98, 9.02], [0.01, -2.47, 10.53], [-2.17, -6.21, 10.61], [-2.13, -3.7, 12.1], [8.56, -14.89, 12.1], [0.0, -4.96, 14.34], [-4.3, -4.96, 14.34], [-2.15, -6.2, 16.61], [0.0, -2.48, 16.61], [-6.44, -3.72, 18.14], [-2.15, -3.72, 18.14], [-2.15, -1.24, 19.67], [-4.3, -4.96, 19.67], [0.0, -2.48, 21.94], [-2.15, -6.2, 21.94], [-2.13, -3.7, 24.32], [-0.04, -0.03, 24.19], [-4.37, -4.96, 25.8], [-0.01, -4.97, 25.82], [0.02, -2.51, 27.32], [4.21, -17.3, 27.16], [-2.3, -3.7, 29.04], [4.26, -14.9, 7.07], [2.17, -16.11, 9.08], [6.41, -16.14, 9.02], [6.45, -13.63, 10.53], [4.27, -17.37, 10.61], [4.32, -14.86, 12.1], [6.41, -11.17, 12.1], [-2.15, -1.24, 14.34], [2.15, -16.12, 14.34], [-4.3, -2.48, 16.61], [6.44, -13.64, 16.61], [0.0, -14.88, 18.14], [4.3, -14.88, 18.14], [4.3, -12.4, 19.67], [2.15, -16.12, 19.67], [6.44, -13.64, 21.94], [-4.3, -2.48, 21.94], [4.39, -14.85, 24.19], [6.43, -11.15, 24.08], [2.14, -16.07, 25.63], [6.47, -16.07, 25.79], [6.51, -13.5, 27.34], [2.15, -13.59, 26.97], [4.07, -14.81, 29.07], [2.27, -10.53, 43.37], [2.98, -13.43, 43.36], [2.56, -8.08, 43.23], [0.71, -12.45, 43.24], [4.8, -9.01, 42.59], [0.4, -14.86, 42.59], [4.08, -11.6, 41.62], [0.14, -10.57, 41.62], [1.57, -12.95, 40.91], [2.56, -9.07, 40.91], [-1.02, -12.39, 39.88], [6.23, -11.51, 39.88], [-0.71, -9.9, 39.43], [3.92, -10.54, 39.43], [1.55, -10.89, 38.92], [3.65, -12.98, 38.93], [0.71, -13.42, 37.96], [3.4, -8.57, 37.96], [4.82, -11.05, 37.19], [-0.71, -10.93, 37.19], [2.21, -10.5, 36.23], [2.99, -13.35, 36.24], [2.51, -8.05, 35.72], [0.72, -12.39, 35.73], [4.78, -9.01, 35.21], [0.42, -14.84, 35.22], [4.02, -11.5, 34.22], [0.12, -10.44, 34.25], [1.77, -13.1, 33.61], [2.64, -9.24, 33.61], [-0.8, -12.54, 32.67], [6.33, -11.66, 32.62], [-0.67, -10.61, 31.16], [5.01, -11.04, 30.7], [1.64, -11.07, 31.9], [3.76, -12.84, 31.73], [0.72, -13.52, 30.63], [3.51, -9.15, 31.0], [5.83, -11.47, 28.41], [-1.27, -11.81, 29.07], [5.13, -15.49, 43.37], [-2.75, -3.51, 43.36], [5.42, -13.04, 43.23], [3.57, -17.41, 43.24], [7.66, -13.97, 42.59], [-5.33, -4.94, 42.59], [-1.65, -1.68, 41.62], [3.0, -15.53, 41.62], [-4.16, -3.03, 40.91], [5.42, -14.03, 40.91], [1.85, -17.35, 39.88], [0.5, -1.59, 39.88], [2.16, -14.86, 39.43], [6.78, -15.5, 39.43], [4.41, -15.85, 38.92], [-2.08, -3.06, 38.93], [-5.01, -3.5, 37.96], [6.26, -13.53, 37.96], [-0.9, -1.13, 37.19], [2.15, -15.89, 37.19], [5.08, -15.46, 36.23], [-2.74, -3.43, 36.24], [5.37, -13.01, 35.72], [3.58, -17.35, 35.73], [7.64, -13.97, 35.21], [-5.3, -4.92, 35.22], [-1.75, -1.59, 34.24], [3.03, -15.5, 34.22], [-4.17, -3.11, 33.53], [5.43, -14.09, 33.59], [1.73, -17.52, 32.57], [0.5, -1.69, 32.47], [2.39, -14.95, 31.91], [-1.44, -0.68, 31.18], [4.8, -15.91, 31.85], [-1.97, -3.12, 31.92], [-4.93, -3.32, 30.8], [6.77, -13.2, 30.26], [0.2, -1.62, 29.52], [2.16, -17.71, 28.38], [-0.59, -5.57, 43.37], [0.11, -8.47, 43.36], [-0.31, -3.12, 43.23], [-2.15, -7.49, 43.24], [1.93, -4.05, 42.59], [-2.47, -9.9, 42.59], [1.21, -6.64, 41.62], [-2.72, -5.61, 41.62], [-1.29, -7.99, 40.91], [-0.31, -4.11, 40.91], [-3.88, -7.43, 39.88], [3.36, -6.55, 39.88], [-3.57, -4.94, 39.43], [1.05, -5.58, 39.43], [-1.32, -5.93, 38.92], [0.78, -8.02, 38.93], [-2.15, -8.46, 37.96], [0.53, -3.61, 37.96], [1.96, -6.09, 37.19], [-3.58, -5.97, 37.19], [-0.65, -5.54, 36.23], [0.12, -8.39, 36.24], [-0.36, -3.09, 35.72], [-2.14, -7.43, 35.73], [1.91, -4.05, 35.21], [-2.44, -9.88, 35.22], [1.17, -6.59, 34.17], [-2.72, -5.47, 34.23], [-1.22, -8.05, 33.6], [-0.23, -4.24, 33.59], [-3.86, -7.54, 32.61], [3.6, -6.83, 32.56], [-3.51, -5.16, 31.83], [1.38, -6.01, 31.74], [-1.18, -6.02, 31.75], [0.79, -8.44, 31.84], [-1.96, -8.54, 30.99], [0.54, -3.94, 30.8], [2.83, -6.61, 29.78], [-3.56, -6.61, 29.78]], "largest_force_eV_per_A": 0.068}, "notes_on_the_results": {"warnings": ["RbLaS₂'s bare levels, and so the dipole, are those of its partly filled plane, and may be far from a real surface's. So may the line-up, where the crystals hardly bond.", "The joined cell has rearranged, moving an atom of Pd in Pd₄Se by 2.3 Å, and another search could end elsewhere.", "The crystals have begun to react or mix, and the values include that. These atoms have lost at least half of their shortest bonds to their own crystal, and are bonded to the other: 1 Pd of Pd₄Se (from Se to Rb)."]}, "run_times": ["structure search with the learned potential PET-MAD and D3 (216 atoms): 512 s on 16 vCPUs (AMD EPYC).", "r²SCAN+rVV10 potentials and edges of a bulk crystal in our DFT code (4 atoms): 6 s on 16 vCPUs (AMD EPYC).", "HSE06 band edges of a bulk crystal in our DFT code (4 atoms): 11 s on 16 vCPUs (AMD EPYC).", "r²SCAN+rVV10 relaxation of a slab in our DFT code, 7 runs (96 to 216 atoms): 84 to 2,511 s each on 16 vCPUs (AMD EPYC, Intel Xeon).", "r²SCAN+rVV10 single point of a slab in our DFT code, 3 runs (216 atoms): 522 to 726 s each on 60 vCPUs (AMD EPYC, Intel Xeon).", "r²SCAN+rVV10 single point of a slab in our DFT code, 4 runs (96 to 120 atoms): 106 to 223 s each on 16 vCPUs (AMD EPYC)."]}